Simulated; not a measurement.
{"formula": "NbVMn", "space_group": "Amm2", "property": "magnetic ground state among collinear orders", "method": {"name": "r²SCAN", "program": "dft", "known_error": "On metals of V to Ni other than oxides and halides in our tests, it told rightly whether a magnet has a net moment or is an antiferromagnet in 82 of 96, made strong magnets' net moments 14% too large on average, and gave moments to 13 of 22 that have no magnetic order. Its competing phases and elements may have used any of our builds. Put on one zero, their energies agreed within 0.13 meV per atom in nine of ten, but about one magnetic run in fifty ended in another state."}, "notes": ["The moments are spins alone, and a site's is that within a sphere whose radius is about 0.4 of its atom's shortest bond.", "A label such as Nb1 counts that element's sites, in the structure's order.", "Plain r²SCAN's moments in the antiferromagnetic metals that we tested were about right where the measured ones are large, but 1 to 2 μB too high where those are about 2 μB or less. Plain r²SCAN also gives moments, small or large, to many metals that have no magnetic order."], "caution": "Some of these results are doubtful; see the notes after them.", "values": {"magnetic_order": "antiferromagnetic", "kind_of_order_is_decided_in_this_method": false, "net_moment_μB_per_formula_unit": 0.0, "site_moments_μB": {"Nb1": [0.04, -0.04], "Nb2": [0.04, -0.04], "V2": [0.94, -0.94], "Mn1": [2.33, -2.33], "Mn2": [2.49, -2.49]}, "list_of_orders": [{"order": "spins opposed in all of the Mn2–V2 pairs at 2.45 Å, all of the Mn1–V2 pairs at 2.47 Å, all of the Mn2–V2 pairs at 2.50 Å and none of the Mn1–Mn1 pairs at 4.09 Å (1.3 μB on V)", "energy_meV_per_magnetic_atom": 0}, {"order": "spins opposed in all of the Mn2–V2 pairs at 2.45 Å, all of the Mn1–V2 pairs at 2.47 Å, all of the Mn2–V2 pairs at 2.50 Å and half of the Mn1–Mn1 pairs at 4.09 Å (1.3 μB on V)", "energy_meV_per_magnetic_atom": 16.2}, {"order": "the ground state's order (spins opposed in all of the Mn2–V2 pairs at 2.45 Å, all of the Mn1–V2 pairs at 2.47 Å, none of the Mn2–V2 pairs at 2.50 Å and half of the Mn1–Mn1 pairs at 4.09 Å)", "energy_meV_per_magnetic_atom": 16.6}]}, "structure": {"cell": {"a": 8.132, "b": 5.025, "c": 8.574}, "sites": [["Nb", "4c", 0.1888, 0, 0], ["Nb", "4c", 0.3105, 0, 0.3296], ["V", "2a", 0, 0, 0.4989], ["V", "2b", 0.5, 0, 0.8421], ["V", "4d", 0, 0.2475, 0.2516], ["Mn", "4c", 0.2565, 0, 0.6648], ["Mn", "4e", 0.5, 0.2458, 0.0818]], "relaxed_in": "r²SCAN", "starting_structure": "a guess, made by putting other elements into another crystal's structure, and relaxing or resizing it with learned potentials"}, "ground_state": {"method": "r²SCAN", "program": "dft", "energy_above_hull_meV_per_atom": 82}, "notes_on_the_results": {"notes": ["By their coarse meshes of k-points, the list's energies can be several meV off.", "Another structure of this formula, one built by analogy with a form of NbVCr, in space group Imma, lies 34 meV per atom below the crystal.", "The magnetic order is undecided, since the lowest states are too close to rank with confidence. One of them has a net moment of 1.2 μB per formula unit, and the values are for another. Spins are opposed in all of the Mn2–V2 pairs at 2.40 Å and in all of the Mn1–Mn2 pairs at 2.46 Å.", "This is the lowest state found from 27 collinear starts. The list's distances and energies, per magnetic atom, are from rougher runs with fewer k-points, on the structure relaxed from parallel spins. With the two compared states relaxed and with the full k-points, this state lies 4.0 meV per magnetic atom below the state that parallel spins led to. The order that is lowest in the list ends 4.0 meV per magnetic atom above this one. Some spins of a parallel start turned over by themselves, so there is no relaxed parallel state to compare with. The list leaves out further states, from +21 up. The atoms that count as magnetic here are 1/4 of the V and all of the Mn.", "This order ends lower than in the list, after a relaxation that shifts atoms by up to 0.11 Å."]}}